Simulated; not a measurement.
{"formula": "Ni6Ge2As", "space_group": "P-62m", "property": "Bader charges", "method": {"name": "r²SCAN, with Bader's analysis of the density", "program": "our DFT code", "known_error": "In our tests on over 100 crystals, our DFT code's and VASP's mean charges of an element differed by 0.01 e in the median, and by about 0.3 e at most, in perchlorates, where our DFT code's match a calculation with all the electrons."}, "notes": ["Sites are numbered by element in the order of the structure's list, and are given only where an element's atoms differ by 0.05 e or more.", "A Bader charge is not an oxidation state: in a salt it's usually smaller, and in an alloy it also counts how the atoms share the space.", "Our own script averages the atoms' charges, and gives any maximum of the density on a bond between two like atoms of a non-metal or metalloid to those atoms.", "Electrons between the atoms, as in an electride, count as an atom's unless the density has a maximum there."], "structure": {"cell": {"a": 6.182, "c": 3.253}, "sites": [["Ni", "3f", 0.2644, 0, 0], ["Ni", "3g", 0.607, 0, 0.5], ["Ge", "2c", "1/3", "2/3", 0], ["As", "1b", 0, 0, 0.5]], "relaxed_in": "r²SCAN", "starting_structure": "a guess, made by putting other elements into another crystal's structure, and relaxing or resizing it with learned potentials"}, "values": {"mean_charges_e": {"Ni": 0.03, "Ge": 0.05, "As": -0.29}, "charges_of_unlike_sites_e": {"Ni1": -0.03, "Ni2": 0.09}, "mean_basin_volumes_Å3": {"Ni": 11.2, "Ge": 13.5, "As": 13.7}}, "ground_state": {"method": "r²SCAN", "program": "our DFT code", "energy_above_hull_meV_per_atom": 20, "magnetic_order": "none"}, "run_times": {"this_property": ["Our DFT code, r²SCAN single point with Bader charges (9 atoms, 960 k-points): 54 s on 4 vCPUs (AMD EPYC)."]}}